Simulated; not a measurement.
{"series": "Covers on the 0.71 nm (111) film of Au (fcc)", "what_changes": "the element on its upper face, at 6.8 atoms per nm²", "about": "These values are gathered from the members' own records, and the series may have further members that aren't given here. A pair of members is compared in the methods that have both. The methods disagree on it if two put it in opposite orders, each by more than any stated margin, and it's otherwise too close to tell if one is within that margin. Signs are counted likewise. A percentage is null where the mean size is within the margin. Agreement between methods doesn't show that they're right.", "quantities": [{"quantity": "the change in the ballistic conductance along [10-1], in % of the bare film's", "methods_and_checks": ["Plane-wave DFT in VASP, for perfect, free-standing cuts through the crystal, relaxed in r²SCAN, and scaled to each other method's lattice. The cover has one atom in every 2 repeats of the bare film, or 6.8 per nm². It's perfectly ordered, so it changes the bands but scatters nothing. Its atoms lie 2.9 Å apart, in rows that are 5.1 Å apart and run at 60° to [10-1] and 30° to [1-21]. PBEsol+SOC has spin–orbit coupling. Sizes are nominal. The ballistic conductance counts the open channels at 300 K, and isn't a resistivity. It hasn't been checked against measurements."], "members": [{"member": "Cl", "note": "Cl atoms this close in their rows probably repel one another, so they bind more weakly than in a sparser cover, and their overlap may be much of the change in conductance.", "r²SCAN": -33.0, "PBEsol": -30.0, "RPBE": -31.0, "PBEsol+SOC": -34.0}, {"member": "F", "r²SCAN": -38.0, "PBEsol": -38.0, "RPBE": -38.0, "PBEsol+SOC": -39.0}, {"member": "H", "note": "In r²SCAN the cover is unstable to its molecules at this coverage.", "r²SCAN": -30.0, "PBEsol": -28.0, "RPBE": -32.0, "PBEsol+SOC": -28.0}, {"member": "N", "note": "In r²SCAN the cover is unstable to its molecules at this coverage.", "r²SCAN": -49.0, "PBEsol": -46.0, "RPBE": -49.0, "PBEsol+SOC": -48.0}, {"member": "O", "note": "An atom moved by 0.7 Å from the bare film, so this has partly rebuilt itself, and may no longer have the named faces or the crystal's packing. In r²SCAN the cover is unstable to its molecules at this coverage.", "r²SCAN": -49.0, "PBEsol": -49.0, "RPBE": -49.0, "PBEsol+SOC": -51.0}], "agreement": {"margin": 3.0, "all methods": {"on_each_member's_sign": {"agree": 5, "disagree": 0}, "on_each_pair's_order": {"agree": 8, "disagree": 0, "too_close_to_tell": 2}}, "PBEsol against r²SCAN": {"on_each_member's_sign": {"agree": 5, "disagree": 0}, "on_each_pair's_order": {"agree": 8, "disagree": 0, "too_close_to_tell": 2}, "mean_difference": 1.6, "mean_absolute_difference_as_percent_of_the_mean_size": 4.0, "mean_absolute_difference_in_changes_between_members_as_percent_of_their_mean_size": 16.7}, "RPBE against r²SCAN": {"on_each_member's_sign": {"agree": 5, "disagree": 0}, "on_each_pair's_order": {"agree": 8, "disagree": 0, "too_close_to_tell": 2}, "mean_difference": 0.0, "mean_absolute_difference_as_percent_of_the_mean_size": 2.0, "mean_absolute_difference_in_changes_between_members_as_percent_of_their_mean_size": 14.8}, "PBEsol+SOC against r²SCAN": {"on_each_member's_sign": {"agree": 5, "disagree": 0}, "on_each_pair's_order": {"agree": 8, "disagree": 0, "too_close_to_tell": 2}, "mean_difference": -0.2, "mean_absolute_difference_as_percent_of_the_mean_size": 3.5, "mean_absolute_difference_in_changes_between_members_as_percent_of_their_mean_size": 18.5}}}, {"quantity": "the change in the ballistic conductance along [1-21], in % of the bare film's", "methods_and_checks": ["Plane-wave DFT in VASP, for perfect, free-standing cuts through the crystal, relaxed in r²SCAN, and scaled to each other method's lattice. The cover has one atom in every 2 repeats of the bare film, or 6.8 per nm². It's perfectly ordered, so it changes the bands but scatters nothing. Its atoms lie 2.9 Å apart, in rows that are 5.1 Å apart and run at 60° to [10-1] and 30° to [1-21]. PBEsol+SOC has spin–orbit coupling. Sizes are nominal. The ballistic conductance counts the open channels at 300 K, and isn't a resistivity. It hasn't been checked against measurements."], "members": [{"member": "Cl", "note": "Cl atoms this close in their rows probably repel one another, so they bind more weakly than in a sparser cover, and their overlap may be much of the change in conductance.", "r²SCAN": -14.0, "PBEsol": -9.0, "RPBE": -13.0, "PBEsol+SOC": -14.0}, {"member": "F", "r²SCAN": -20.0, "PBEsol": -19.0, "RPBE": -19.0, "PBEsol+SOC": -19.0}, {"member": "H", "note": "In r²SCAN the cover is unstable to its molecules at this coverage.", "r²SCAN": -21.0, "PBEsol": -18.0, "RPBE": -25.0, "PBEsol+SOC": -18.0}, {"member": "N", "note": "In r²SCAN the cover is unstable to its molecules at this coverage.", "r²SCAN": -36.0, "PBEsol": -32.0, "RPBE": -36.0, "PBEsol+SOC": -36.0}, {"member": "O", "note": "An atom moved by 0.7 Å from the bare film, so this has partly rebuilt itself, and may no longer have the named faces or the crystal's packing. In r²SCAN the cover is unstable to its molecules at this coverage.", "r²SCAN": -40.0, "PBEsol": -40.0, "RPBE": -40.0, "PBEsol+SOC": -40.0}], "agreement": {"margin": 3.0, "all methods": {"on_each_member's_sign": {"agree": 5, "disagree": 0}, "on_each_pair's_order": {"agree": 9, "disagree": 0, "too_close_to_tell": 1}}, "PBEsol against r²SCAN": {"on_each_member's_sign": {"agree": 5, "disagree": 0}, "on_each_pair's_order": {"agree": 9, "disagree": 0, "too_close_to_tell": 1}, "mean_difference": 2.6, "mean_absolute_difference_as_percent_of_the_mean_size": 9.9, "mean_absolute_difference_in_changes_between_members_as_percent_of_their_mean_size": 19.1}, "RPBE against r²SCAN": {"on_each_member's_sign": {"agree": 5, "disagree": 0}, "on_each_pair's_order": {"agree": 9, "disagree": 0, "too_close_to_tell": 1}, "mean_difference": -0.4, "mean_absolute_difference_as_percent_of_the_mean_size": 4.6, "mean_absolute_difference_in_changes_between_members_as_percent_of_their_mean_size": 16.2}, "PBEsol+SOC against r²SCAN": {"on_each_member's_sign": {"agree": 5, "disagree": 0}, "on_each_pair's_order": {"agree": 9, "disagree": 0, "too_close_to_tell": 1}, "mean_difference": 0.8, "mean_absolute_difference_as_percent_of_the_mean_size": 3.1, "mean_absolute_difference_in_changes_between_members_as_percent_of_their_mean_size": 10.3}}}]}